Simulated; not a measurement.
{"series": "Pairs of Al on a site of Si with a defect between the sites in 4H-SiC, at the charge 0", "what_changes": "the partner", "about": "These values are gathered from the members' own records, and the series may have further members that aren't given here. A pair of members is compared in the methods that have both. The methods disagree on it if two put it in opposite orders, each by more than any stated margin, and it's otherwise too close to tell if one is within that margin. Signs are counted likewise. A percentage is null where the mean size is within the margin. Agreement between methods doesn't show that they're right.", "quantities": [{"quantity": "the relaxation volume, in Å³", "methods_and_checks": ["Plane-wave PAW DFT, from supercells' stresses, with each method on its own lattice. Against measurements, and as a share of their mean size, HSE06 missed the volumes of 12 dopants in Si, Ge, GaAs and diamond by 20% on average, the pressure shifts of 16 levels in Si, Ge, GaAs and InP by 19%, and the traceless dipoles of 6 defects in Si and diamond by 26%, with every clear sign right. Most of those levels' shifts are largely the band's own. No other host was checked, and so no oxide or nitride."], "members": [{"member": "an interstitial C", "HSE06": 13.9, "DD-r²SCAN": 14.0, "r²SCAN": 14.1}, {"member": "an interstitial F", "HSE06": 12.6, "DD-r²SCAN": 12.6, "r²SCAN": 12.8}, {"member": "an interstitial H", "HSE06": 6.4, "DD-r²SCAN": 6.5, "r²SCAN": 6.6}, {"member": "an interstitial O", "HSE06": 13.0, "DD-r²SCAN": 13.0, "r²SCAN": 13.1}], "agreement": {"margin": 0.7, "all methods": {"on_each_member's_sign": {"agree": 4, "disagree": 0}, "on_each_pair's_order": {"agree": 5, "disagree": 0, "too_close_to_tell": 1}}, "DD-r²SCAN against HSE06": {"on_each_member's_sign": {"agree": 4, "disagree": 0}, "on_each_pair's_order": {"agree": 5, "disagree": 0, "too_close_to_tell": 1}, "mean_difference": 0.05, "mean_absolute_difference_as_percent_of_the_mean_size": 0.4, "mean_absolute_difference_in_changes_between_members_as_percent_of_their_mean_size": 1.7}, "r²SCAN against HSE06": {"on_each_member's_sign": {"agree": 4, "disagree": 0}, "on_each_pair's_order": {"agree": 5, "disagree": 0, "too_close_to_tell": 1}, "mean_difference": 0.175, "mean_absolute_difference_as_percent_of_the_mean_size": 1.5, "mean_absolute_difference_in_changes_between_members_as_percent_of_their_mean_size": 1.3}}}]}